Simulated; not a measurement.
{"material": "F-43m AlAs(110) on I4/mmm Na₂HgO₂(110)", "family": "junctions of semiconductors and insulators", "design": {"substrate": "Na2HgO2", "film": "AlAs", "fit": 1}, "method": "One abrupt interface between two stoichiometric slabs in vacuum, at 0 K, with the film strained to the substrate. Indices are on the axes of each space group's standard setting. Each crystal was relaxed beforehand in r²SCAN+rVV10 in VASP. The learned potential PET-MAD ranked its faces and endings, and with D3 chose the arrangement, and but for magnetic metals and some other magnets set the film's thinning and inner displacements and each slab's far face, which DFT holds as they are. r²SCAN+rVV10 in our DFT code (PAW, 480 eV, dipole correction) relaxed up to 6 Å on each side of the interface, and the same atoms of each slab alone, for up to three pairs of endings. The values are those of the pair with the highest work of separation less the cost of its two cuts, which is the potential's less what the bare slabs gain in DFT. Band edges are those of the unstrained bulk crystals in HSE06, plus any spin–orbit shift from r²SCAN in VASP, lined up by the atoms' potentials in each slab's middle, and followed to the interface along any field there.", "check_against_measurements": {"summary": "The valence offsets were compared with published measurements on 103 pairs, whatever face was measured, and the conduction offsets on 40, many of them derived from measured gaps. They were 0.91 and 0.93 eV off (root mean square). Half of the valence offsets were within 0.38 eV, but 19 missed by over 1 eV, and the worst by 3.9 eV. Sorted afterwards, those with a face that is said to be made neutral by a partly filled plane, or with a warning of a field, did no better than predicting no change, and those with a gap of over 6 eV were about 1.2 eV off. The work and the dipole are unchecked. About a fifth of the library was added after this comparison: most of its magnets, ordered alloys and semimetals, every crystal of over 24 atoms, and those with Pr, Nd or a noble gas.", "properties": {"valence offset": {"bar": "missed, with a mean error in a change of 0.92 eV, against a bar of 0.35 and 1.76 for predicting no change", "least_change_taken_as_resolved": "0.95 eV"}, "conduction offset": {"bar": "missed, with a mean error in a change of 0.70 eV, against a bar of 0.35 and 1.42 for predicting no change", "least_change_taken_as_resolved": "0.95 eV"}}}, "known_limit": "Our DFT code often warns that a k-mesh, which is shifted off Γ, lacks the crystal's symmetry. For 107 bulk crystals with that warning, the HSE06 gaps were within 0.1 eV of VASP's. Its effect on the slabs is untested.", "warnings": ["Nothing tests how far the two crystals would react in time, or whether this interface could be grown. Other faces, endings or oxygen contents can give very different values."], "caution": "Some of these results are doubtful; see the notes after them.", "substrate": {"formula": "Na2HgO2", "space_group": "I4/mmm", "lattice_lengths_A": [3.349, 3.349, 13.312], "face": "(110)", "cells_in_the_ending": 1, "outer_planes_before_relaxing": "Na₂HgO₂, Na₂HgO₂ at 2.4 Å", "on_the_relaxed_bare_face": "each element's outermost atom lies at a depth of 0.0 Å for Hg, 0.0 Å for O and 0.1 Å for Na", "hse06_gap_eV": 2.79, "r2scan_rvv10_gap_without_spin_orbit_coupling_eV": 1.97, "spin_orbit_coupling_included": true, "bare_ionisation_energy_eV": 5.68, "bare_electron_affinity_eV": 2.89}, "film": {"formula": "AlAs", "space_group": "F-43m", "lattice_lengths_A": [5.667, 5.667, 5.667], "face": "(110)", "cells_in_the_ending": 1, "outer_planes_before_relaxing": "AlAs, AlAs at 2.0 Å", "on_the_relaxed_bare_face": "each element's outermost atom lies at a depth of 0.0 Å for As and 0.7 Å for Al", "note": "The lattice lengths are the unstrained crystal's, and the bare levels the strained film's.", "hse06_gap_eV": 1.98, "r2scan_rvv10_gap_without_spin_orbit_coupling_eV": 1.76, "spin_orbit_coupling_included": true, "bare_ionisation_energy_eV": 5.83, "bare_electron_affinity_eV": 3.85}, "fit": "4 cells of AlAs(110) on 3 of Na₂HgO₂(110), with [1-1-2] along [1-1-1], in 94.6 Å² and 192 atoms; the film is strained by +2.4% and +1.7% in the plane and −1.0% along its normal", "values": {"valence_offset_eV": 2.65, "conduction_offset_eV": 1.84, "work_of_separation_J_per_m2": 1.22, "shortest_distance_across_A": 1.75, "interface_dipole_eV": 2.8, "alignment": "staggered (type II), with the lower conduction edge in Na₂HgO₂ and the higher valence edge in AlAs"}, "standard_errors": {"valence_offset_eV": 0.2, "conduction_offset_eV": 0.2, "interface_dipole_eV": 0.2}, "definitions": {"valence_offset_eV": "The film's valence edge less the substrate's.", "conduction_offset_eV": "The film's conduction edge less the substrate's.", "work_of_separation_J_per_m2": "The energy to part the interface into two relaxed slabs, with the film still strained.", "shortest_distance_across_A": "The shortest distance between an atom of the substrate and one of the film.", "interface_dipole_eV": "How far joining raises the film's levels against the substrate's, from where a common vacuum level puts them.", "standard_errors": "Rough allowances for tied endings, a field in a slab, charge in r²SCAN's bands or a semimetal's gap on the k-mesh. They aren't statistical, and leave out the method's own error."}, "search": ["the learned potential PET-MAD, with D3's dispersion, relaxed 32 placings, and has a work of separation of 1.37 J/m² for this one", "Na₂HgO₂ ends, before relaxing and in one cell of its face, in Na₂HgO₂, Na₂HgO₂ at 2.4 Å", "AlAs ends, before relaxing and in one cell of its face, in AlAs, AlAs at 2.0 Å"], "other_endings": [], "bonding": "shortest distance across 1.75 Å (Al–O, the film's atom first); contacts within 1.17 times their covalent radii and 0.7 Å of both atoms' shortest: Al–O 4.2 per nm² at 1.75–1.81 Å, As–Hg 2.1 per nm² at 2.57–2.91 Å, As–Na 4.2 per nm² at 2.73–3.21 Å", "structure": {"cell_A": [[2.368, 6.656, 0.0], [-11.841, 6.656, 0.0], [0.0, 0.0, 50.4]], "symbols": "Na Na Hg O O Na Na Hg O O Na Na Hg O O Na Na Hg O O Na Na Hg O O Na Na Hg O O Na Na Hg O O Na Na Hg O O Na Na Hg O O Na Na Hg O O Na Na Hg O O Na Na Hg O O Na Na Hg O O Na Na Hg O O Na Na Hg O O Na Na Hg O O Na Na Hg O O Na Na Hg O O Na Na Hg O O Na Na Hg O O Na Na Hg O O Na Na Hg O O Na Na Hg O O Na Na Hg O O Al As Al As Al As Al As Al As Al As Al As Al As Al As Al As Al As Al As Al As Al As Al As Al As Al As Al As Al As Al As Al As Al As Al As Al As Al As Al As Al As Al As Al As Al As Al As Al As Al As Al As Al As Al As", "substrate_atoms": 120, "positions_from_the_learned_potential_A": [[-7.1, 4.26, 7.49], [-7.1, 9.05, 7.49], [-4.73, 6.65, 7.37], [-4.74, 8.63, 7.43], [-7.1, 11.34, 7.44], [-7.1, 10.96, 9.84], [-4.74, 9.01, 9.84], [-7.1, 6.66, 9.84], [-7.11, 8.64, 9.84], [-7.1, 4.67, 9.85], [-7.1, 4.29, 12.22], [-7.1, 9.02, 12.22], [-4.74, 6.66, 12.22], [-4.74, 8.65, 12.22], [-7.1, 11.32, 12.22], [-7.1, 10.95, 14.59], [-4.74, 9.02, 14.59], [-7.1, 6.66, 14.59], [-7.1, 8.65, 14.59], [-7.1, 4.66, 14.59], [-7.1, 4.29, 16.95], [-7.1, 9.02, 16.95], [-4.74, 6.66, 16.95], [-4.74, 8.65, 16.95], [-7.1, 11.32, 16.95], [-7.1, 10.95, 19.32], [-4.74, 9.02, 19.32], [-7.1, 6.66, 19.32], [-7.1, 8.65, 19.32], [-7.1, 4.66, 19.32], [-7.16, 4.44, 21.62], [-7.15, 8.99, 21.58], [-4.69, 6.73, 21.74], [-4.86, 8.73, 21.7], [-7.36, 11.25, 22.07], [-8.38, 4.75, 25.59], [-4.61, 9.46, 23.84], [-6.63, 6.97, 24.41], [-6.2, 8.85, 25.28], [-7.01, 5.13, 23.75], [-9.47, 10.91, 7.49], [0.0, 2.4, 7.49], [-9.47, 6.65, 7.37], [-9.47, 8.63, 7.43], [0.0, 4.68, 7.44], [0.0, 4.31, 9.84], [-9.47, 9.01, 9.84], [-11.84, 6.66, 9.84], [-0.0, 1.98, 9.84], [-9.47, 11.33, 9.85], [-9.47, 10.95, 12.22], [-0.0, 2.37, 12.22], [-9.47, 6.66, 12.22], [-9.47, 8.65, 12.22], [-0.0, 4.66, 12.22], [-0.0, 4.29, 14.59], [-9.47, 9.02, 14.59], [0.0, 0.0, 14.59], [0.0, 2.0, 14.59], [-9.47, 11.32, 14.59], [-9.47, 10.95, 16.95], [-0.0, 2.37, 16.95], [-9.47, 6.66, 16.95], [-9.47, 8.65, 16.95], [-0.0, 4.66, 16.95], [-0.0, 4.29, 19.32], [-9.47, 9.02, 19.32], [0.0, 0.0, 19.32], [0.0, 2.0, 19.32], [-9.47, 11.32, 19.32], [-9.58, 10.91, 21.57], [0.06, 2.33, 21.73], [-9.56, 6.58, 22.19], [-9.42, 8.6, 22.16], [-0.02, 4.62, 21.82], [-0.99, 4.35, 25.35], [-8.24, 10.31, 24.12], [-10.51, 7.9, 25.7], [-0.81, 2.11, 25.54], [-8.13, 12.25, 25.48], [-2.37, 4.26, 7.49], [-2.37, 9.05, 7.49], [0.01, 6.65, 7.37], [-2.37, 1.97, 7.43], [-4.73, 4.68, 7.44], [-4.74, 4.31, 9.84], [-2.37, 2.35, 9.84], [-2.37, 6.66, 9.84], [-2.37, 8.64, 9.84], [-2.37, 4.67, 9.85], [-2.37, 4.29, 12.22], [-2.37, 9.02, 12.22], [-0.0, 6.66, 12.22], [-2.37, 2.0, 12.22], [-4.74, 4.66, 12.22], [-4.74, 4.29, 14.59], [-2.37, 2.37, 14.59], [-2.37, 6.66, 14.59], [-2.37, 8.65, 14.59], [-2.37, 4.66, 14.59], [-2.37, 4.29, 16.95], [-2.37, 9.02, 16.95], [-0.0, 6.66, 16.95], [-2.37, 2.0, 16.95], [-4.74, 4.66, 16.95], [-4.74, 4.29, 19.32], [-2.37, 2.37, 19.32], [-2.37, 6.66, 19.32], [-2.37, 8.65, 19.32], [-2.37, 4.66, 19.32], [-2.3, 4.26, 21.56], [-2.35, 9.05, 21.63], [0.06, 6.6, 21.8], [-2.23, 1.94, 21.82], [-4.54, 4.75, 21.76], [-4.76, 4.43, 24.08], [-2.58, 1.94, 24.12], [-2.78, 7.22, 24.92], [-2.45, 8.84, 23.82], [-3.16, 5.31, 25.54], [-6.75, 8.16, 42.37], [-6.5, 5.83, 43.03], [-7.57, 5.08, 40.95], [-5.18, 9.24, 40.86], [-6.41, 8.4, 38.87], [-6.4, 5.9, 38.9], [-7.58, 5.08, 36.91], [-5.2, 9.25, 36.91], [-6.4, 8.4, 34.92], [-6.38, 5.92, 34.92], [-7.58, 5.08, 32.94], [-5.2, 9.25, 32.94], [-6.37, 8.42, 30.91], [-6.37, 5.93, 30.99], [-7.56, 5.12, 29.0], [-5.19, 9.29, 28.89], [-6.49, 8.34, 26.98], [-6.25, 5.91, 27.12], [-9.12, 11.49, 42.37], [-8.87, 9.16, 43.03], [-9.94, 8.4, 40.95], [-9.92, 5.92, 40.86], [-8.78, 11.72, 38.87], [-8.77, 9.23, 38.9], [-9.95, 8.4, 36.91], [-9.93, 5.92, 36.91], [-8.77, 11.73, 34.92], [-8.75, 9.25, 34.92], [-9.95, 8.4, 32.94], [-9.93, 5.92, 32.94], [-8.76, 11.73, 30.94], [-8.72, 9.24, 30.98], [-10.01, 8.37, 29.08], [-9.95, 5.88, 28.93], [-8.96, 11.78, 26.94], [-8.84, 9.24, 27.1], [-2.01, 1.5, 42.37], [0.6, 5.83, 43.03], [-0.47, 5.08, 40.95], [-0.45, 2.59, 40.86], [-1.67, 1.74, 38.87], [0.7, 5.9, 38.9], [-0.48, 5.08, 36.91], [-0.46, 2.59, 36.91], [-1.66, 1.75, 34.92], [0.72, 5.92, 34.92], [-0.48, 5.08, 32.94], [-0.46, 2.59, 32.94], [-1.68, 1.75, 30.96], [0.74, 5.92, 31.0], [-0.44, 5.09, 29.0], [-0.47, 2.59, 29.01], [-1.63, 1.66, 27.02], [0.61, 5.89, 26.99], [-4.38, 4.83, 42.37], [-4.13, 2.5, 43.03], [-2.83, 8.4, 40.95], [-2.82, 5.92, 40.86], [-4.04, 5.07, 38.87], [-4.03, 2.57, 38.9], [-2.85, 8.4, 36.91], [-2.83, 5.92, 36.91], [-4.03, 5.08, 34.92], [-4.01, 2.59, 34.92], [-2.85, 8.4, 32.94], [-2.83, 5.92, 32.94], [-4.03, 5.07, 30.95], [-4.03, 2.58, 30.97], [-2.81, 8.4, 28.94], [-2.78, 5.91, 29.02], [-3.95, 4.95, 27.08], [-3.97, 2.5, 27.01]], "relaxed_positions_A": [[-7.1, 4.26, 7.49], [-7.1, 9.05, 7.49], [-4.73, 6.65, 7.37], [-4.74, 8.63, 7.43], [-7.1, 11.34, 7.44], [-7.1, 10.96, 9.84], [-4.74, 9.01, 9.84], [-7.1, 6.66, 9.84], [-7.11, 8.64, 9.84], [-7.1, 4.67, 9.85], [-7.1, 4.29, 12.22], [-7.1, 9.02, 12.22], [-4.74, 6.66, 12.22], [-4.74, 8.65, 12.22], [-7.1, 11.32, 12.22], [-7.1, 10.95, 14.59], [-4.74, 9.02, 14.59], [-7.1, 6.66, 14.59], [-7.1, 8.65, 14.59], [-7.1, 4.66, 14.59], [-7.1, 4.29, 16.95], [-7.1, 9.02, 16.95], [-4.74, 6.66, 16.95], [-4.74, 8.65, 16.95], [-7.1, 11.32, 16.95], [-7.1, 10.95, 19.32], [-4.74, 9.02, 19.32], [-7.1, 6.66, 19.32], [-7.1, 8.65, 19.32], [-7.1, 4.66, 19.32], [-7.16, 4.41, 21.61], [-7.16, 8.97, 21.61], [-4.7, 6.73, 21.75], [-4.87, 8.71, 21.68], [-7.37, 11.22, 21.98], [-8.36, 4.8, 25.63], [-4.61, 9.46, 23.85], [-6.68, 7.0, 24.41], [-6.22, 8.88, 25.25], [-7.07, 5.19, 23.67], [-9.47, 10.91, 7.49], [0.0, 2.4, 7.49], [-9.47, 6.65, 7.37], [-9.47, 8.63, 7.43], [0.0, 4.68, 7.44], [0.0, 4.31, 9.84], [-9.47, 9.01, 9.84], [-11.84, 6.66, 9.84], [-0.0, 1.98, 9.84], [-9.47, 11.33, 9.85], [-9.47, 10.95, 12.22], [0.0, 2.37, 12.22], [-9.47, 6.66, 12.22], [-9.47, 8.65, 12.22], [0.0, 4.66, 12.22], [0.0, 4.29, 14.59], [-9.47, 9.02, 14.59], [0.0, 0.0, 14.59], [0.0, 2.0, 14.59], [-9.47, 11.32, 14.59], [-9.47, 10.95, 16.95], [0.0, 2.37, 16.95], [-9.47, 6.66, 16.95], [-9.47, 8.65, 16.95], [0.0, 4.66, 16.95], [0.0, 4.29, 19.32], [-9.47, 9.02, 19.32], [0.0, 0.0, 19.32], [0.0, 2.0, 19.32], [-9.47, 11.32, 19.32], [-9.59, 10.89, 21.6], [0.06, 2.32, 21.79], [-9.54, 6.55, 22.11], [-9.43, 8.55, 21.99], [-0.03, 4.63, 21.73], [-1.08, 4.32, 25.49], [-8.14, 10.34, 24.19], [-10.46, 7.94, 25.68], [-0.8, 2.1, 25.49], [-8.11, 12.27, 25.44], [-2.37, 4.26, 7.49], [-2.37, 9.05, 7.49], [0.01, 6.65, 7.37], [-2.37, 1.97, 7.43], [-4.73, 4.68, 7.44], [-4.74, 4.31, 9.84], [-2.37, 2.35, 9.84], [-2.37, 6.66, 9.84], [-2.37, 8.64, 9.84], [-2.37, 4.67, 9.85], [-2.37, 4.29, 12.22], [-2.37, 9.02, 12.22], [0.0, 6.66, 12.22], [-2.37, 2.0, 12.22], [-4.74, 4.66, 12.22], [-4.74, 4.29, 14.59], [-2.37, 2.37, 14.59], [-2.37, 6.66, 14.59], [-2.37, 8.65, 14.59], [-2.37, 4.66, 14.59], [-2.37, 4.29, 16.95], [-2.37, 9.02, 16.95], [0.0, 6.66, 16.95], [-2.37, 2.0, 16.95], [-4.74, 4.66, 16.95], [-4.74, 4.29, 19.32], [-2.37, 2.37, 19.32], [-2.37, 6.66, 19.32], [-2.37, 8.65, 19.32], [-2.37, 4.66, 19.32], [-2.31, 4.25, 21.61], [-2.36, 9.05, 21.62], [0.03, 6.6, 21.77], [-2.24, 1.93, 21.78], [-4.55, 4.75, 21.73], [-4.78, 4.44, 24.12], [-2.58, 1.92, 24.13], [-2.78, 7.25, 24.96], [-2.45, 8.84, 23.77], [-3.17, 5.32, 25.52], [-6.73, 8.17, 42.36], [-6.48, 5.84, 43.02], [-7.56, 5.09, 40.94], [-5.17, 9.26, 40.85], [-6.39, 8.41, 38.86], [-6.38, 5.91, 38.89], [-7.57, 5.09, 36.9], [-5.18, 9.26, 36.9], [-6.38, 8.41, 34.92], [-6.36, 5.93, 34.92], [-7.57, 5.09, 32.93], [-5.18, 9.26, 32.93], [-6.35, 8.43, 30.91], [-6.35, 5.95, 30.97], [-7.54, 5.14, 28.99], [-5.16, 9.31, 28.88], [-6.47, 8.39, 26.98], [-6.23, 5.95, 27.09], [-9.1, 11.5, 42.36], [-8.85, 9.17, 43.02], [-9.92, 8.41, 40.94], [-9.91, 5.93, 40.85], [-8.76, 11.73, 38.86], [-8.75, 9.24, 38.89], [-9.94, 8.41, 36.9], [-9.92, 5.93, 36.9], [-8.75, 11.74, 34.92], [-8.73, 9.26, 34.92], [-9.94, 8.41, 32.93], [-9.92, 5.93, 32.93], [-8.75, 11.75, 30.94], [-8.7, 9.25, 30.97], [-10.01, 8.38, 29.08], [-9.93, 5.89, 28.91], [-8.93, 11.82, 26.91], [-8.81, 9.28, 27.11], [-2.0, 1.51, 42.36], [0.62, 5.84, 43.02], [-0.45, 5.09, 40.94], [-0.43, 2.6, 40.85], [-1.66, 1.75, 38.86], [0.72, 5.91, 38.89], [-0.46, 5.09, 36.9], [-0.44, 2.6, 36.9], [-1.65, 1.76, 34.92], [0.74, 5.93, 34.92], [-0.46, 5.09, 32.93], [-0.44, 2.6, 32.93], [-1.67, 1.76, 30.96], [0.76, 5.93, 30.97], [-0.42, 5.1, 28.99], [-0.46, 2.6, 28.99], [-1.6, 1.65, 26.99], [0.62, 5.89, 26.94], [-4.36, 4.84, 42.36], [-4.12, 2.51, 43.02], [-2.82, 8.41, 40.94], [-2.8, 5.93, 40.85], [-4.03, 5.08, 38.86], [-4.02, 2.58, 38.89], [-2.83, 8.41, 36.9], [-2.81, 5.93, 36.9], [-4.02, 5.09, 34.92], [-4.0, 2.6, 34.92], [-2.83, 8.41, 32.93], [-2.81, 5.93, 32.93], [-4.01, 5.08, 30.95], [-4.02, 2.6, 30.96], [-2.79, 8.4, 28.94], [-2.77, 5.92, 29.01], [-3.95, 4.97, 27.08], [-3.95, 2.5, 26.98]], "largest_force_eV_per_A": 0.025}, "notes_on_the_results": {"warnings": ["The slab of Na₂HgO₂ carries a field, by which its levels are put 0.12 eV lower at the interface than in its middle. The values are less sure for that.", "In r²SCAN's narrower gaps the two crystals' bands overlap, so charge that passes between them may make the offsets too small.", "The joined cell has rearranged, moving an atom of Hg in Na₂HgO₂ by 2.5 Å, and another search could end elsewhere.", "The crystals have begun to react or mix, and the values include that. These atoms have lost at least half of their shortest bonds to their own crystal, and are bonded to the other: 1 Na of Na₂HgO₂ (from O to As)."]}, "run_times": ["structure search with the learned potential PET-MAD and D3 (192 atoms): 374 s on 16 vCPUs (AMD EPYC).", "r²SCAN+rVV10 potentials and edges of a bulk crystal in our DFT code, 2 runs (2 to 5 atoms): 4 s each on 16 vCPUs (AMD EPYC).", "HSE06 band edges of a bulk crystal in our DFT code, 2 runs (2 to 5 atoms): 6 to 7 s each on 16 vCPUs (AMD EPYC).", "r²SCAN+rVV10 relaxation of a slab in our DFT code, 3 runs (72 to 192 atoms): 29 to 494 s each on 16 vCPUs (AMD EPYC).", "r²SCAN+rVV10 single point of a slab in our DFT code, 3 runs (72 to 192 atoms): 34 to 271 s each on 16 vCPUs (AMD EPYC, Intel Xeon)."]}